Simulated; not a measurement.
{"property": "how strain changes a point defect's energies", "host": "β-Ga2O3", "formula": "Ga2O3", "defect": "Be on a site of Ga paired with an interstitial H", "symbol": "Be_Ga–H_i", "method": "Plane-wave PAW DFT, in a supercell of 170 sites with one k-point away from Γ, Gaussian smearing of 0.01 eV and no symmetry, at 0 K and without vibrations, dispersion or spin–orbit coupling. Each charge starts from its own lowest site, structure and spin, which a search of many sites, rebonded shapes and random moves had found in r²SCAN and HSE06, without strain and with an older build. HSE06 relaxed the atoms to 0.005 eV/Å without strain, and to 0.01 at each strain of the series. DD-r²SCAN and r²SCAN each moved the atoms again, without strain. Each method has its own lattice and elastic constants, and its cutoff's middle is 510 eV in HSE06, 570 eV in DD-r²SCAN and 570 eV in r²SCAN. DD-r²SCAN is a dielectric-dependent global hybrid on r²SCAN, whose 26.5% of exact exchange is the inverse of r²SCAN's optical permittivity. G₀W₀ gives only the slope of the host's gap, on r²SCAN's orbitals and lattice and among 4×2×2 k-points, and warned that its gap or screening isn't converged. Each relaxed cell was searched for lower electronic states, with an open shell's net spin held. A strained one starts from the unstrained structure and magnetic order, so another form may come lower under strain. Dipoles come from the stress less the perfect supercell's, averaged over the defect's own symmetry. Charged formation energies have Kumagai and Oba's correction, with r²SCAN's static permittivity and its slope in the strain. Their dipoles take the band edge's own slope, in place of the program's estimated offset.", "known_error": "Against measurements, and as a share of their mean size, HSE06 missed the volumes of 12 dopants in Si, Ge, GaAs and diamond by 20% on average, the pressure shifts of 16 levels in Si, Ge, GaAs and InP by 19%, and the traceless dipoles of 6 defects in Si and diamond by 26%, with every clear sign right. Most of those levels' shifts are largely the band's own. No other host was checked, and so no oxide or nitride.", "definitions": "Strain and stress are positive in tension. The conventional cell's a lies along x and its b in the plane of x and y, and tensors are listed as xx, yy, zz, yz, xz and xy. The elastic dipole is minus the formation energy's slope in the strain, with the atoms' chemical potentials fixed. The relaxation volume is that energy's slope in the pressure, where 1 Å³ is 6.24 meV/GPa. It's the crystal's change of volume at a fixed number of sites. An atom's listed neighbours are only its nearest, and may leave out bonds that are over about a tenth longer. A charged defect's values depend on where its electrons go, and have the Fermi level tied to the valence band's top unless they name the conduction band. Where a strain splits either edge, dipoles and slopes take its mean, while the series takes the highest valence state and the lowest conduction one. Under biaxial strain the crystal is a film on the named plane with a free face, and under uniaxial stress a bar along the named direction with free sides, both by linear elasticity. The values hold only for the printed form and its copies under the host's symmetry. Any form on an unlike site or along an unlike bond wasn't strained, though it can lie close in energy and have slopes of the other sign.", "notes": ["All the methods share a supercell and k-point that needn't have the host's symmetry. Where an unpaired electron has nearly equal orbitals to choose from, that can pick one or turn the dipole."], "host_crystal": {"space_group": "C2/m", "a_b_c_Å": {"HSE06": [12.279, 3.042, 5.808], "DD-r²SCAN": [12.163, 3.017, 5.77], "r²SCAN": [12.256, 3.04, 5.809]}, "β_in_HSE06_degrees": 103.8, "volume_per_atom_Å3": {"HSE06": 10.53, "DD-r²SCAN": 10.28, "r²SCAN": 10.51}, "bulk_modulus_GPa": {"HSE06": 181, "DD-r²SCAN": 197, "r²SCAN": 181}, "elastic_constants_in_HSE06_GPa": {"C11": 246, "C12": 127, "C13": 135, "C15": -19, "C22": 357, "C23": 81, "C25": 14, "C33": 358, "C35": 8, "C44": 52, "C46": 18, "C55": 76, "C66": 99}, "band_gap_eV": {"HSE06": 4.19, "DD-r²SCAN": 5.74, "r²SCAN": 3.02}, "gap_under_pressure_meV_per_GPa": {"HSE06": 46.3, "DD-r²SCAN": 44.7, "r²SCAN": 45.0, "G₀W₀": 53.8}, "dipole_to_add_per_unit_charge_for_the_conduction_band_in_HSE06_eV": [8.4, 7.8, 9.0, 0.0, -0.6, 0.0]}, "states": [{"charge": 1, "net_spin_μB": 1, "structure_in_HSE06": {"point_group_within_0.04_Å": "1", "in_words": "One Be has 4 O at 1.58 to 1.79 Å, and lies 0.24 Å from a site of Ga, which in the perfect crystal has 4 neighbours at a mean 1.84 Å. One H lies between the sites, with 1 O at 0.97 Å. The largest moments, in μB, are 0.70 on O.", "nearest_atoms_Å": ["Be -0.71 -0.12 -0.78", "H 0.70 0.12 0.79", "O -0.25 0.02 0.94", "O -1.62 -1.41 -0.89", "O 0.58 -0.04 -1.80", "O -1.58 1.36 -0.99"]}, "Bader_charges_and_volumes_in_HSE06": "Be +1.76 e and 1.5 Å³; H +0.59 e and 1.8 Å³; the perfect host's Ga +2.01 e and 7.7 Å³; the perfect host's O -1.34 e and 12.4 Å³", "elastic_dipole_eV": {"HSE06": [-1.4, -5.8, -9.0, 0.3, 3.2, -1.0], "DD-r²SCAN": [-1.6, -5.6, -8.5, 0.3, 3.7, -1.0], "r²SCAN": [-2.7, -6.4, -8.9, 0.3, 3.3, -0.6]}, "relaxation_volume_Å3": {"HSE06": -4.2, "DD-r²SCAN": -3.6, "r²SCAN": -4.7}, "relaxation_volume_with_the_Fermi_level_at_the_conduction_band_Å3": {"HSE06": 3.2, "DD-r²SCAN": 3.5, "r²SCAN": 2.5}, "slopes_of_the_formation_energy": {"meV_per_%_of_biaxial_strain": {"(0 0 1)": {"HSE06": 14, "DD-r²SCAN": 13, "r²SCAN": 29}}, "meV_per_%_of_strain_under_uniaxial_stress": {"[1 0 0]": {"HSE06": -42, "DD-r²SCAN": -40, "r²SCAN": -33}}}}, {"charge": 0, "net_spin_μB": 0, "structure_in_HSE06": {"point_group_within_0.1_Å": "m", "in_words": "One Be has 3 O at 1.60 to 1.69 Å, and lies 0.30 Å from a site of Ga, which in the perfect crystal has 4 neighbours at a mean 1.84 Å. One H lies between the sites, with 1 O at 0.96 Å.", "nearest_atoms_Å": ["Be -0.76 0.00 -0.82", "H 0.75 0.00 0.83", "O -0.19 0.00 1.05", "O -1.58 1.37 -0.87", "O -1.58 -1.37 -0.88", "O 0.61 0.00 -1.80"]}, "Bader_charges_and_volumes_in_HSE06": "Be +1.76 e and 1.5 Å³; H +0.58 e and 1.8 Å³", "elastic_dipole_eV": {"HSE06": [-6.0, -9.7, -6.3, 0.0, 2.5, 0.0], "DD-r²SCAN": [-6.0, -9.9, -6.7, 0.0, 2.8, 0.0], "r²SCAN": [-5.7, -9.2, -6.6, 0.0, 2.6, 0.0]}, "relaxation_volume_Å3": {"HSE06": -6.2, "DD-r²SCAN": -5.9, "r²SCAN": -6.1}, "slopes_of_the_formation_energy": {"meV_per_%_of_biaxial_strain": {"(0 0 1)": {"HSE06": 115, "DD-r²SCAN": 113, "r²SCAN": 103}}, "meV_per_%_of_strain_under_uniaxial_stress": {"[1 0 0]": {"HSE06": 3, "DD-r²SCAN": 1, "r²SCAN": 0}}}}], "levels": [{"transition": "(+1/0)", "notes": ["In r²SCAN it lies outside the gap."], "above_the_valence_band_eV": {"HSE06": 0.58, "DD-r²SCAN": 1.27, "r²SCAN": -0.1}, "growth_of_its_distance_from_the_valence_band_meV_per_GPa": {"HSE06": -13, "DD-r²SCAN": -14, "r²SCAN": -9}, "growth_of_its_distance_from_the_conduction_band_meV_per_GPa": {"HSE06": 59, "DD-r²SCAN": 59, "r²SCAN": 54}}], "agreement_of_the_methods": "Each of the defect's volumes and slopes has 3 methods. Of the 8 that aren't close to zero, they agree on every sign, and their range is a median 22% of the largest size. They agree on the order of the charges' volumes.", "series_in_HSE06": {"hydrostatic_pressure": {"volume_change_%": [-1.5, 0.0, 1.5], "pressure_GPa": [2.8, 0.0, -2.63], "band_gap_eV": [4.316, 4.19, 4.065], "charge_+1": {"change_in_formation_energy_meV": [-73, 0, 67], "the_same_at_the_conduction_band_meV": [53, 0, -58], "mean_distance_from_Be_to_its_3_nearest_O_Å": [1.644, 1.652, 1.66], "mean_distance_from_H_to_its_1_nearest_O_Å": [0.967, 0.966, 0.966]}, "charge_0": {"change_in_formation_energy_meV": [-109, 0, 102], "mean_distance_from_Be_to_its_3_nearest_O_Å": [1.624, 1.628, 1.627], "mean_distance_from_H_to_its_1_nearest_O_Å": [0.964, 0.964, 0.964]}, "(+1/0)_above_the_valence_band_eV": [0.543, 0.579, 0.614]}, "biaxial_strain_on_(0 0 1)": {"strain_%": [-2.0, -1.0, 0.0, 1.0, 2.0], "stress_GPa": [-7.17, -3.62, 0.0, 3.62, 7.17], "volume_change_per_unit_strain": 1.39, "band_gap_eV": [4.386, 4.293, 4.19, 4.038, 3.861], "rise_of_the_valence_top_beyond_its_mean_slope_meV": [-2, -1, 0, 41, 98], "charge_+1": {"change_in_formation_energy_meV": [-37, -16, 0, 51, 110], "the_same_at_the_conduction_band_meV": [158, 86, 0, -101, -219], "mean_distance_from_Be_to_its_3_nearest_O_Å": [1.625, 1.638, 1.652, 1.667, 1.683], "mean_distance_from_H_to_its_1_nearest_O_Å": [0.968, 0.967, 0.966, 0.966, 0.965]}, "charge_0": {"change_in_formation_energy_meV": [-237, -117, 0, 113, 219], "mean_distance_from_Be_to_its_3_nearest_O_Å": [1.575, 1.603, 1.628, 1.648, 1.667], "mean_distance_from_H_to_its_1_nearest_O_Å": [0.963, 0.964, 0.964, 0.964, 0.964]}, "(+1/0)_above_the_valence_band_eV": [0.38, 0.479, 0.579, 0.641, 0.688]}, "uniaxial_stress_along_[1 0 0]": {"strain_%": [-1.0, 0.0, 1.0], "stress_GPa": [-1.6, 0.0, 1.59], "volume_change_per_unit_strain": 0.39, "band_gap_eV": [4.221, 4.19, 4.157], "charge_+1": {"change_in_formation_energy_meV": [41, 0, -41], "the_same_at_the_conduction_band_meV": [72, 0, -74], "mean_distance_from_Be_to_its_3_nearest_O_Å": [1.651, 1.652, 1.654], "mean_distance_from_H_to_its_1_nearest_O_Å": [0.966, 0.966, 0.966]}, "charge_0": {"change_in_formation_energy_meV": [-2, 0, 2], "mean_distance_from_Be_to_its_3_nearest_O_Å": [1.623, 1.628, 1.633], "mean_distance_from_H_to_its_1_nearest_O_Å": [0.964, 0.964, 0.964]}, "(+1/0)_above_the_valence_band_eV": [0.536, 0.579, 0.622]}}, "run_times": ["HSE06 relaxation and search for lower states of the perfect supercell, in the DFT code (170 atoms): 29 s on one H200.", "HSE06 relaxation and search for lower states, in the DFT code, 2 runs (171 atoms): 34 to 39 s each on one H100.", "HSE06 relaxations and searches for lower states under strain of the perfect supercell, in the DFT code, 2 runs (170 atoms): 53 to 57 s each on one H200.", "HSE06 relaxations and searches for lower states under strain of the perfect supercell, in the DFT code (170 atoms): 91 s on one H100.", "HSE06 relaxations and searches for lower states under strain, in the DFT code, 2 runs (171 atoms): 206 to 248 s each on one H100.", "DD-r²SCAN relaxation and search for lower states of the perfect supercell, in the DFT code (170 atoms): 42 s on one H200.", "DD-r²SCAN relaxation and search for lower states, in the DFT code, 2 runs (171 atoms): 51 to 55 s each on one H100.", "r²SCAN relaxation and search for lower states of the perfect supercell, in the DFT code (170 atoms): 139 s on 8 vCPUs (AMD EPYC).", "r²SCAN relaxation and search for lower states, in the DFT code, 2 runs (171 atoms): 236 to 556 s each on 8 vCPUs (AMD EPYC 9755)."]}